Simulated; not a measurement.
{"film": "amorphous In–Ga–Zn oxide (In:Ga:Zn = 1:3:2)", "defect": "one added F", "series": "Added F atoms in amorphous In–Ga–Zn oxide (In:Ga:Zn = 1:3:2), from site to site", "method": "Plane-wave PAW DFT in our DFT code, at the one k-point (¼, ¼, ¼) and at the film's own fixed lattice. r²SCAN found the structures, with the middle of a smooth cutoff at 330 eV in the searches and then at 540 eV. HSE06, DD-PBE0 and HISS are single points at those structures, at 510 eV. DD-PBE0 has 1/ε∞ = 0.294 of exact exchange, by the film's calculated ε∞, and HISS is a double range-separated hybrid. An even number of electrons was relaxed without spin, and then tested for a lower magnetic state in r²SCAN, but not in the hybrids. \"HSE06, relaxed\" is no single point, but has each structure converged again in HSE06. At each charge DFT relaxed starting structures about the site. Where a first round of those gave a form of the wanted sort, with an even number of electrons, a learned potential proposed more. The lowest form of that sort was taken, which needn't be the lowest in the cell. Where hops were searched, it then settled, step by step, into any lower minimum that it reaches with its charge kept, either over less than 0.2 eV or, if that minimum is no hop away, by a way no higher than its lowest hop. The film wasn't annealed about it. Only the ion F⁻ was searched, between the film's atoms or in the place of an O that it pushes out. The first starts lay within about 3.5 Å of the chosen O, and were followed wherever they relaxed to. A hop moves the defect by over 1.5 Å, or changes which anions are bonded to each other. It keeps its charge all the way, and in r²SCAN has a barrier back of at least 0.15 eV. Ways on which the charge leaves for a band weren't aimed at, and don't count. A move of under 2.5 Å counts only if the ion both loses a metal and gains one. Changing places with an O was hardly searched. A hop may only cross the void that it's in, and leaving that can take several times as much, so the lowest doesn't show how mobile it is. A hop's barrier is r²SCAN's highest saddle over the start, with no zero-point energy or correction for images. Where it has several, those within 0.1 eV of that one were tested too, and some lower ones, as where its prefactor is large. Its rate adds the waiting time over any of them that lengthens the wait by a quarter or more in some method. An untested one may still be the slowest. A rate is along that one way, and counts no time in any minimum but the start. A hop's end may fall further. A single hop may be undone, so these aren't the activation energies of diffusion. Climbing-image nudged elastic bands (NEBs) ran towards the likeliest neighbouring minima. A saddle was sought at each hump, and any that converged was relaxed down both sides, until saddles, or NEBs with no hump, joined the two ends, or a few rounds had run. The lowest hops found are given, with each sort of end in turn. Rates are from harmonic transition-state theory with quantum modes and no thermal expansion, times Skodje and Truhlar's tunnelling factor for a parabolic barrier. A prefactor is one saddle's rate divided by exp(−barrier/kT), so it includes the zero-point energy, which the barrier leaves out. Every method's rate has r²SCAN's prefactor, in which any other mode within 15 cm⁻¹ of zero counts as 15. The modes are the whole cell's, at the lower cutoff. Structures and charges are r²SCAN's. A way that was still unjoined after a few rounds of NEBs was dropped, unless those put it under every joined hop, in which case more were run. In, Ga and Zn count as bonded to O, F or N within 2.65, 2.35 and 2.5 Å, and to Cl within 0.35 more. Two anions are bonded within 2.1 Å, or 2.3 with Cl. A metal's count of O leaves out an added O₂. Its bond to O is broken or made if it passes that length by 0.15 Å on both sides.", "film's_making": "The film is modelled by 8 cubic, periodic and stoichiometric cells of 168 atoms, with no surface and no hydrogen of their own. A learned potential cooled each from a melt, at 10 K/ps from 1,900 to 700 K, at no pressure. r²SCAN relaxed the cells to zero pressure, though a cube keeps a shear stress of about 1 GPa, and aged them: it put a vacancy (neutral, and +2) or a proton at each O, or a hydride beside each metal atom, relaxed, undid that and relaxed again, and kept any form that was over 0.04 eV lower with no O–O or metal–metal bond. A wider search can still find lower ones. A sputtered or ALD film isn't made so, and its structure may differ.", "known_errors": "At 14 sites of seven such defects in two compositions, r²SCAN's search was repeated with about twice the starts and paths. Two, of F and Cl in an O's place, found lower starts and hadn't ended. Of the others' 14 lowest barriers, eight stayed within 0.05 eV, and six fell, by 3 to 23%, so a lower hop is often missed. Converged again in cells four times as large, in r²SCAN at the lower cutoff, 13 barriers moved by 0.06 eV (root mean square; 4% of their mean), and one of them by about 20%. Another, which moves 26 atoms, didn't converge there. At the same structures, 94 r²SCAN barriers, none of them O₂'s, differed in VASP by 0.05 eV (root mean square; 4% of their mean), and the oxide ion's by 9%. Against the RPA at the same structures, 131 barriers of F, Cl, N₂ and the oxide ion differed by 8% in r²SCAN, 4% in HSE06, 5% in DD-PBE0 and 14% in HISS (root mean squares, over their mean of 1.3 eV). These defects' prefactors weren't tested, and nor was the harmonic approximation.", "lab_check": "We know of no measured barrier or rate that is surely this defect's, so these values are unchecked.", "cell": {"atoms": "In12 Ga36 Zn24 O96", "side_Å": 12.92, "film's_density_g/cm³": 5.48}, "site": "cell 4, site 145, an O that was chosen at random, apart from its cell's others", "charges": [{"charge": "−1", "start": {"it_is": "a fluoride ion", "its_anions": [{"atom": "F", "its_metals_(and_how_many_O_each_has)": "Ga at 1.98 Å (4 O), In at 2.37 Å (5 O)", "Bader_charge_e": -0.82}]}, "search": "21 relaxations at neighbouring places, 21 NEBs and 27 saddles, some of which may be the same", "hops": [{"hop": "F moves to another place", "its_move_Å": 2.83, "its_metals": {"kept": "none", "lost": "InGa", "gained": "Ga2"}, "saddles_on_the_way": 1, "film's_change": {"furthest_move": "F by 2.83 Å", "move_over_0.5_Å": "1 F and 1 O", "bonds_broken": "1 Ga–O"}, "saddle": {"its_unstable_mode_moves_most": "F", "its_anions": [{"atom": "F", "its_metals_(and_how_many_O_each_has)": "Ga at 1.92 Å (5 O)", "Bader_charge_e": -0.81}], "atoms_within_3.5_Å_of_the_moving_F_xyz": "F 0.00 0.00 0.00; Ga 1.75 0.75 -0.23; Ga -1.34 1.99 -0.26; O 2.08 -0.26 1.35; O 0.42 2.46 -0.47; O 1.41 0.49 -2.10; O -2.32 -1.01 -0.56; O -0.78 -1.64 2.05; O -2.00 1.37 1.31; Ga 1.07 -1.58 2.11; Ga -1.80 -0.13 2.29; Zn -1.56 -2.58 0.47; O -1.75 1.61 -2.03; Ga -1.68 -1.78 -2.10; O -0.73 -3.09 -1.18; In 0.27 2.07 -2.75", "imaginary_wavenumber_cm⁻¹": 71}, "end": {"it_is": "a fluoride ion", "its_anions": [{"atom": "F", "its_metals_(and_how_many_O_each_has)": "Ga at 2.02 Å (4 O), Ga at 2.07 Å (4 O)", "Bader_charge_e": -0.81}]}, "end_over_the_start_eV": {"r²SCAN": 0.34, "HSE06": 0.35, "DD-PBE0": 0.36, "HISS": 0.38, "HSE06, relaxed": 0.35}, "barrier_eV": {"r²SCAN": 0.8, "HSE06": 0.87, "DD-PBE0": 0.91, "HISS": 1.02, "HSE06, relaxed": 0.87}, "barrier's_range_across_methods": {"eV": 0.22, "percent_of_their_mean": 25}, "zero-point_change_eV": -0.04, "rates": {"100 °C": {"prefactor_THz": 29.0, "log10_of_the_rate_per_second": {"r²SCAN": 2.7, "HSE06": 1.7, "DD-PBE0": 1.2, "HISS": -0.3, "HSE06, relaxed": 1.7}, "range_in_decades": 3.0}, "250 °C": {"prefactor_THz": 25.0, "log10_of_the_rate_per_second": {"r²SCAN": 5.7, "HSE06": 5.0, "DD-PBE0": 4.7, "HISS": 3.5, "HSE06, relaxed": 5.0}, "range_in_decades": 2.2}, "400 °C": {"prefactor_THz": 23.0, "log10_of_the_rate_per_second": {"r²SCAN": 7.4, "HSE06": 6.8, "DD-PBE0": 6.6, "HISS": 5.7, "HSE06, relaxed": 6.8}, "range_in_decades": 1.7}}}, {"hop": "F moves to another place", "its_move_Å": 4.0, "its_metals": {"kept": "none", "lost": "InGa", "gained": "InZn2"}, "saddles_on_the_way": 2, "film's_change": {"furthest_move": "F by 4.00 Å", "move_over_0.5_Å": "1 F, 3 O and 1 Zn", "bonds_broken": "1 Ga–O and 1 Zn–O", "bonds_made": "2 In–O"}, "saddle": {"its_unstable_mode_moves_most": "F", "its_anions": [{"atom": "F", "its_metals_(and_how_many_O_each_has)": "Zn at 1.98 Å (4 O), Ga at 2.15 Å (4 O), Ga at 2.27 Å (4 O)", "Bader_charge_e": -0.81}], "atoms_within_3.5_Å_of_the_moving_F_xyz": "F 0.00 0.00 0.00; Zn -1.71 0.79 -0.59; Ga 0.51 -1.04 1.81; Ga 0.94 1.72 1.15; O 1.94 0.14 1.35; O -0.89 2.00 1.09; O -0.61 -2.33 0.87; O -1.09 0.19 -2.36; Zn 0.49 -0.83 -2.54; O 1.56 -1.86 -1.22; Zn 2.74 -0.31 -0.52; O -2.85 -0.26 0.69; O -0.57 -0.20 3.02; Zn -2.13 0.69 2.23; Ga 0.47 -3.18 -0.52; Ga -2.43 -2.04 0.83; O 2.11 0.45 -2.52", "imaginary_wavenumber_cm⁻¹": 73}, "end": {"it_is": "a fluoride ion", "its_anions": [{"atom": "F", "its_metals_(and_how_many_O_each_has)": "Zn at 2.12 Å (3 O), Zn at 2.21 Å (4 O), In at 2.42 Å (5 O)", "Bader_charge_e": -0.81}]}, "end_over_the_start_eV": {"r²SCAN": -0.24, "HSE06": -0.13, "DD-PBE0": -0.08, "HISS": 0.07, "HSE06, relaxed": -0.13}, "barrier_eV": {"r²SCAN": 0.95, "HSE06": 1.0, "DD-PBE0": 1.03, "HISS": 1.14, "HSE06, relaxed": 1.0}, "barrier's_range_across_methods": {"eV": 0.2, "percent_of_their_mean": 19}, "zero-point_change_eV": -0.04, "other_saddles_that_slow_it": [{"over_r²SCAN's_highest_eV": {"r²SCAN": -0.06, "HSE06": -0.05, "DD-PBE0": -0.06, "HISS": -0.09}, "imaginary_wavenumber_cm⁻¹": 91, "zero-point_change_eV": -0.02, "prefactor_THz": {"100 °C": 11.0, "250 °C": 10.0, "400 °C": 9.9}}], "rates": {"100 °C": {"prefactor_THz": 14.0, "log10_of_the_rate_per_second": {"r²SCAN": 0.3, "HSE06": -0.5, "DD-PBE0": -0.8, "HISS": -2.3, "HSE06, relaxed": -0.5}, "range_in_decades": 2.6}, "250 °C": {"prefactor_THz": 13.0, "log10_of_the_rate_per_second": {"r²SCAN": 3.9, "HSE06": 3.3, "DD-PBE0": 3.1, "HISS": 2.0, "HSE06, relaxed": 3.3}, "range_in_decades": 1.9}, "400 °C": {"prefactor_THz": 12.0, "log10_of_the_rate_per_second": {"r²SCAN": 5.8, "HSE06": 5.4, "DD-PBE0": 5.2, "HISS": 4.4, "HSE06, relaxed": 5.4}, "range_in_decades": 1.4}}, "notes": ["Its rates count the other saddle given too, while the barrier and the prefactor beside them are those of r²SCAN's highest alone. A height over it is from single points at both saddles, as the search left them, with spin tested only at a narrow gap. Relaxed HSE06 takes HSE06's."]}], "barriers_of_the_other_hops_that_were_found,_in_r²SCAN_at_the_lower_cutoff_eV": [1.11, 1.16, 1.42, 1.47, 1.55, 2.25], "notes": ["r²SCAN's search also met a minimum 0.24 eV under the start, with the defect 4.0 Å away and 5 of the atoms moved by over 0.5 Å."]}], "note_on_the_runs": "A run of rough relaxations has up to four, with the time of all and the steps of the longest.", "run_times": ["rough r²SCAN relaxations of a search, in our DFT code, 6 runs (169 atoms): 153 to 1,492 s each on 4 vCPUs (AMD EPYC, Intel Xeon).", "rough r²SCAN bands, with their saddles and descents, in our DFT code, 21 runs (169 atoms): 346 to 8,429 s each on 4 vCPUs (AMD EPYC, Intel Xeon).", "r²SCAN saddle search and single point, in our DFT code, 2 runs (169 atoms): 311 to 454 s each on 8 vCPUs (Intel Xeon).", "single points in HSE06, DD-PBE0, HISS, with the search for lower states, in our DFT code, 4 runs (169 atoms): 42 to 51 s each on one H100.", "HSE06 saddle search and single point, in our DFT code, 2 runs (169 atoms): 29 s each on one H100.", "r²SCAN relaxation and single point, in our DFT code, 2 runs (169 atoms): 231 to 366 s each on 8 vCPUs (AMD EPYC, Intel Xeon).", "HSE06 relaxation and single point, in our DFT code, 2 runs (169 atoms): 27 to 28 s each on one H100.", "the whole cell's rough r²SCAN force constants, by finite differences, in our DFT code, 4 runs (169 atoms): 210 to 219 s each on one H100.", "single points in r²SCAN, HSE06, DD-PBE0, HISS, with the search for lower states, in our DFT code, 2 runs (169 atoms): 41 to 54 s each on one H100."]}